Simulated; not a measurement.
{"material": "P-4m2 InGaSb₂(100) [zincblende (110)] on P4₂/mnm MgSb₂O₆(100)", "family": "junctions of semiconductors and insulators", "design": {"substrate": "MgSb2O6", "film": "InGaSb2", "fit": 1}, "method": "One abrupt interface between two stoichiometric slabs in vacuum, at 0 K, with the film strained to the substrate. Indices are on the axes of each space group's standard setting. Each crystal was relaxed beforehand in r²SCAN+rVV10 in VASP. The learned potential PET-MAD ranked its faces and endings, and with D3 chose the arrangement, and but for magnetic metals and some other magnets set the film's thinning and inner displacements and each slab's far face, which DFT holds as they are. r²SCAN+rVV10 in our DFT code (PAW, 480 eV, dipole correction) relaxed up to 6 Å on each side of the interface, and the same atoms of each slab alone, for up to three pairs of endings. The values are those of the pair with the highest work of separation less the cost of its two cuts, which is the potential's less what the bare slabs gain in DFT. Band edges are those of the unstrained bulk crystals in HSE06, plus any spin–orbit shift from r²SCAN in VASP, lined up by the atoms' potentials in each slab's middle, and followed to the interface along any field there.", "check_against_measurements": {"summary": "The valence offsets were compared with published measurements on 103 pairs, whatever face was measured, and the conduction offsets on 40, many of them derived from measured gaps. They were 0.91 and 0.93 eV off (root mean square). Half of the valence offsets were within 0.38 eV, but 19 missed by over 1 eV, and the worst by 3.9 eV. Sorted afterwards, those with a face that is said to be made neutral by a partly filled plane, or with a warning of a field, did no better than predicting no change, and those with a gap of over 6 eV were about 1.2 eV off. The work and the dipole are unchecked. About a fifth of the library was added after this comparison: most of its magnets, ordered alloys and semimetals, every crystal of over 24 atoms, and those with Pr, Nd or a noble gas.", "properties": {"valence offset": {"bar": "missed, with a mean error in a change of 0.92 eV, against a bar of 0.35 and 1.76 for predicting no change", "least_change_taken_as_resolved": "0.95 eV"}, "conduction offset": {"bar": "missed, with a mean error in a change of 0.70 eV, against a bar of 0.35 and 1.42 for predicting no change", "least_change_taken_as_resolved": "0.95 eV"}}}, "warnings": ["Under this face, InGaSb₂'s ordered cell has planes with unlike shares of In and Ga, where a random alloy's are alike. So its bare levels and the values belong to this ordering and ending, and needn't be the alloy's.", "InGaSb₂ is a small ordered cell, which stands for a crystal whose mixed atoms are usually disordered. Its gap and band edges may differ from a random one's by a few tenths of an eV.", "Nothing tests how far the two crystals would react in time, or whether this interface could be grown. Other faces, endings or oxygen contents can give very different values."], "caution": "Some of these results are doubtful; see the notes after them.", "substrate": {"formula": "MgSb2O6", "space_group": "P4_2/mnm", "lattice_lengths_A": [4.65, 4.65, 9.254], "face": "(100)", "cells_in_the_ending": 1, "outer_planes_before_relaxing": "O₃, MgSb₂ at 0.9 Å, O₃ at 1.8 Å, O₃ at 2.3 Å", "on_the_relaxed_bare_face": "each element's outermost atom lies at a depth of 0.0 Å for O, 1.0 Å for Mg and 1.1 Å for Sb", "hse06_gap_eV": 3.27, "r2scan_rvv10_gap_without_spin_orbit_coupling_eV": 2.16, "spin_orbit_coupling_included": true, "bare_ionisation_energy_eV": 9.53, "bare_electron_affinity_eV": 6.26}, "film": {"formula": "InGaSb2", "space_group": "P-4m2", "lattice_lengths_A": [4.445, 4.445, 6.388], "face": "(100)", "cells_in_the_ending": 1, "outer_planes_before_relaxing": "GaSb, InSb at 2.2 Å", "on_the_relaxed_bare_face": "each element's outermost atom lies at a depth of 0.0 Å for Sb, 0.9 Å for Ga and 2.4 Å for In", "note": "The lattice lengths are the unstrained crystal's, and the bare levels the strained film's.", "hse06_gap_eV": 0.11, "r2scan_rvv10_gap_without_spin_orbit_coupling_eV": 0.06, "spin_orbit_coupling_included": true, "bare_ionisation_energy_eV": 4.59, "bare_electron_affinity_eV": 4.48}, "fit": "3 cells of InGaSb₂(100) on 2 of MgSb₂O₆(100), with [010] along [010], in 86.1 Å² and 204 atoms; the film is strained by +4.6% and −3.4% in the plane and +0.6% along its normal", "values": {"valence_offset_eV": 3.47, "conduction_offset_eV": 0.31, "work_of_separation_J_per_m2": 0.98, "shortest_distance_across_A": 1.89, "interface_dipole_eV": -1.47, "alignment": "a broken gap (type III), with the lower conduction edge in MgSb₂O₆ and the higher valence edge in InGaSb₂"}, "standard_errors": {"valence_offset_eV": 0.2, "conduction_offset_eV": 0.2, "interface_dipole_eV": 0.2}, "definitions": {"valence_offset_eV": "The film's valence edge less the substrate's.", "conduction_offset_eV": "The film's conduction edge less the substrate's.", "work_of_separation_J_per_m2": "The energy to part the interface into two relaxed slabs, with the film still strained.", "shortest_distance_across_A": "The shortest distance between an atom of the substrate and one of the film.", "interface_dipole_eV": "How far joining raises the film's levels against the substrate's, from where a common vacuum level puts them.", "standard_errors": "Rough allowances for tied endings, a field in a slab, charge in r²SCAN's bands or a semimetal's gap on the k-mesh. They aren't statistical, and leave out the method's own error."}, "search": ["the learned potential PET-MAD, with D3's dispersion, relaxed 32 placings of 2 pairs of endings, and has a work of separation of 0.98 J/m² for this one", "MgSb₂O₆ ends, before relaxing and in one cell of its face, in O₃, MgSb₂ at 0.9 Å, O₃ at 1.8 Å, O₃ at 2.3 Å", "InGaSb₂ ends, before relaxing and in one cell of its face, in GaSb, InSb at 2.2 Å", "InGaSb₂'s indices are on its ordered cell's axes, and its (100) is the (110) face of its parent zincblende"], "other_endings": ["in the same DFT with InGaSb₂ ending in InSb, GaSb at 2.2 Å, which ranks 0.08 J/m² behind: valence offset +3.13 eV, conduction offset −0.03 eV, dipole −1.97 eV and work of separation 0.90 J/m², with a bare ionisation energy of 4.43 eV for InGaSb₂ and Sb–O nearest across (its joined cell's furthest atom, of O, moved 2.00 Å; less sure, for a rearranged joined cell and the start of a reaction or of mixing)"], "bonding": "shortest distance across 1.89 Å (Ga–O, the film's atom first); contacts within 1.17 times their covalent radii and 0.7 Å of both atoms' shortest: Ga–O 3.5 per nm² at 1.89–1.97 Å, Sb–Sb 2.3 per nm² at 2.91–2.92 Å, Sb–Mg 1.2 per nm² at 3.04 Å", "structure": {"cell_A": [[4.65, 0.0, 0.0], [0.0, 18.508, 0.0], [0.0, 0.0, 53.76]], "symbols": "O O O Mg Sb Sb O O O O O O Mg Sb Sb O O O O O O Mg Sb Sb O O O O O O Mg Sb Sb O O O O O O Mg Sb Sb O O O O O O Mg Sb Sb O O O O O O Mg Sb Sb O O O O O O Mg Sb Sb O O O O O O Mg Sb Sb O O O O O O Mg Sb Sb O O O O O O Mg Sb Sb O O O O O O Mg Sb Sb O O O O O O Mg Sb Sb O O O O O O Mg Sb Sb O O O O O O Mg Sb Sb O O O O O O Mg Sb Sb O O O In Sb Ga Sb In Sb Ga Sb In Sb Ga Sb In Sb Ga Sb In Sb Ga Sb In Sb Ga Sb In Sb Ga Sb In Sb Ga Sb In Sb Ga Sb In Sb Ga Sb In Sb Ga Sb In Sb Ga Sb In Sb Ga Sb In Sb Ga Sb In Sb Ga Sb", "substrate_atoms": 144, "positions_from_the_learned_potential_A": [[2.92, 6.29, 6.69], [2.92, 2.96, 6.69], [3.15, 18.51, 6.82], [2.37, 4.63, 7.66], [2.41, 1.56, 7.8], [2.41, 7.7, 7.8], [1.31, 18.51, 8.52], [1.27, 3.02, 8.63], [1.27, 6.24, 8.63], [3.68, 7.7, 9.27], [3.68, 1.56, 9.27], [3.7, 4.63, 9.24], [0.02, 0.0, 10.15], [4.64, 6.17, 10.12], [4.64, 3.08, 10.12], [0.89, 4.63, 11.0], [0.94, 1.59, 11.03], [0.94, 7.67, 11.03], [3.26, 6.21, 11.55], [3.26, 3.04, 11.55], [3.22, 0.0, 11.59], [2.33, 4.63, 12.47], [2.33, 1.55, 12.47], [2.33, 7.7, 12.47], [1.44, 0.0, 13.35], [1.4, 3.04, 13.39], [1.4, 6.21, 13.39], [3.73, 7.67, 13.87], [3.73, 1.59, 13.87], [3.76, 4.63, 13.9], [0.0, 0.0, 14.79], [0.0, 6.18, 14.79], [0.0, 3.08, 14.79], [0.89, 4.63, 15.68], [0.92, 1.59, 15.71], [0.92, 7.67, 15.71], [3.25, 6.21, 16.2], [3.25, 3.04, 16.2], [3.21, 0.0, 16.23], [2.33, 4.63, 17.12], [2.33, 1.55, 17.12], [2.33, 7.7, 17.12], [1.44, 0.0, 18.0], [1.4, 3.04, 18.04], [1.4, 6.21, 18.04], [3.73, 7.67, 18.52], [3.73, 1.59, 18.52], [3.76, 4.63, 18.55], [0.0, 0.0, 19.44], [0.0, 6.18, 19.44], [0.0, 3.08, 19.44], [0.88, 4.62, 20.34], [0.92, 1.57, 20.37], [0.92, 7.66, 20.38], [3.26, 6.21, 20.91], [3.28, 3.05, 20.89], [3.25, 18.51, 20.91], [2.34, 4.65, 21.78], [2.33, 1.55, 21.74], [2.29, 7.69, 21.8], [1.42, 18.5, 22.66], [1.41, 3.05, 22.65], [1.34, 6.19, 22.74], [3.62, 7.71, 23.27], [3.63, 1.58, 23.22], [3.71, 4.58, 23.4], [0.02, 0.03, 24.12], [4.64, 6.28, 24.24], [0.09, 3.04, 24.05], [0.94, 4.51, 25.12], [0.67, 1.66, 25.18], [0.88, 7.71, 25.12], [2.92, 15.55, 6.69], [2.92, 12.21, 6.69], [3.15, 9.25, 6.82], [2.37, 13.88, 7.66], [2.41, 10.81, 7.8], [2.41, 16.95, 7.8], [1.31, 9.25, 8.52], [1.27, 12.27, 8.63], [1.27, 15.49, 8.63], [3.68, 16.95, 9.27], [3.68, 10.81, 9.27], [3.7, 13.88, 9.24], [0.02, 9.25, 10.15], [4.64, 15.43, 10.12], [4.64, 12.34, 10.12], [0.89, 13.88, 11.0], [0.94, 10.84, 11.03], [0.94, 16.92, 11.03], [3.26, 15.46, 11.55], [3.26, 12.3, 11.55], [3.22, 9.25, 11.59], [2.33, 13.88, 12.47], [2.33, 10.8, 12.47], [2.33, 16.96, 12.47], [1.44, 9.25, 13.35], [1.4, 12.3, 13.39], [1.4, 15.47, 13.39], [3.73, 16.92, 13.87], [3.73, 10.84, 13.87], [3.76, 13.88, 13.9], [0.0, 9.25, 14.79], [0.0, 15.43, 14.79], [0.0, 12.33, 14.79], [0.89, 13.88, 15.68], [0.92, 10.84, 15.71], [0.92, 16.92, 15.71], [3.25, 15.47, 16.2], [3.25, 12.3, 16.2], [3.21, 9.25, 16.23], [2.33, 13.88, 17.12], [2.33, 10.8, 17.12], [2.33, 16.96, 17.12], [1.44, 9.25, 18.0], [1.4, 12.3, 18.04], [1.4, 15.47, 18.04], [3.73, 16.92, 18.52], [3.73, 10.84, 18.52], [3.76, 13.88, 18.55], [0.0, 9.25, 19.44], [0.0, 15.43, 19.44], [0.0, 12.33, 19.44], [0.88, 13.89, 20.35], [0.92, 10.86, 20.38], [0.93, 16.93, 20.37], [3.28, 15.47, 20.9], [3.26, 12.29, 20.92], [3.21, 9.26, 20.93], [2.31, 13.85, 21.77], [2.3, 10.81, 21.81], [2.34, 16.97, 21.75], [1.37, 9.26, 22.62], [1.33, 12.28, 22.77], [1.4, 15.48, 22.64], [3.63, 16.92, 23.3], [3.62, 10.81, 23.32], [3.66, 13.94, 23.32], [0.09, 9.22, 24.09], [0.09, 15.42, 24.03], [4.59, 12.33, 24.23], [0.92, 13.96, 25.03], [0.85, 10.75, 25.14], [0.71, 16.83, 25.19], [3.26, 8.35, 46.36], [0.93, 3.59, 47.07], [0.95, 4.77, 44.68], [3.27, 6.17, 44.62], [3.27, 7.91, 42.4], [0.94, 3.35, 42.4], [0.94, 4.81, 40.16], [3.27, 6.22, 40.16], [3.27, 7.91, 37.93], [0.94, 3.35, 37.93], [0.94, 4.81, 35.69], [3.27, 6.22, 35.69], [3.27, 7.91, 33.46], [0.94, 3.35, 33.46], [0.93, 4.84, 31.25], [3.26, 6.25, 31.2], [3.35, 7.9, 28.9], [0.94, 3.25, 29.14], [0.96, 4.85, 27.06], [3.28, 6.11, 26.79], [3.26, 2.18, 46.36], [0.93, 15.93, 47.07], [0.95, 17.11, 44.68], [3.27, 0.0, 44.62], [3.27, 1.74, 42.4], [0.94, 15.69, 42.4], [0.94, 17.15, 40.16], [3.27, 0.05, 40.16], [3.27, 1.74, 37.93], [0.94, 15.69, 37.93], [0.94, 17.15, 35.69], [3.27, 0.05, 35.69], [3.27, 1.74, 33.46], [0.94, 15.69, 33.46], [0.94, 17.16, 31.25], [3.27, 0.04, 31.25], [3.26, 1.69, 28.98], [0.91, 15.72, 29.03], [0.71, 17.47, 27.03], [3.02, 0.25, 26.69], [3.26, 14.52, 46.36], [0.93, 9.76, 47.07], [0.95, 10.94, 44.68], [3.27, 12.34, 44.62], [3.27, 14.08, 42.4], [0.94, 9.52, 42.4], [0.94, 10.98, 40.16], [3.27, 12.39, 40.16], [3.27, 14.08, 37.93], [0.94, 9.52, 37.93], [0.94, 10.98, 35.69], [3.27, 12.39, 35.69], [3.27, 14.08, 33.46], [0.94, 9.52, 33.46], [0.95, 10.99, 31.21], [3.27, 12.42, 31.18], [3.25, 14.17, 28.94], [1.02, 9.44, 29.04], [1.0, 11.07, 26.98], [3.33, 12.36, 26.84]], "relaxed_positions_A": [[2.92, 6.29, 6.69], [2.92, 2.96, 6.69], [3.15, 18.51, 6.82], [2.37, 4.63, 7.66], [2.41, 1.56, 7.8], [2.41, 7.7, 7.8], [1.31, 18.51, 8.52], [1.27, 3.02, 8.63], [1.27, 6.24, 8.63], [3.68, 7.7, 9.27], [3.68, 1.56, 9.27], [3.7, 4.63, 9.24], [0.02, 0.0, 10.15], [4.64, 6.17, 10.12], [4.64, 3.08, 10.12], [0.89, 4.63, 11.0], [0.94, 1.59, 11.03], [0.94, 7.67, 11.03], [3.26, 6.21, 11.55], [3.26, 3.04, 11.55], [3.22, 0.0, 11.59], [2.33, 4.63, 12.47], [2.33, 1.55, 12.47], [2.33, 7.7, 12.47], [1.44, 0.0, 13.35], [1.4, 3.04, 13.39], [1.4, 6.21, 13.39], [3.73, 7.67, 13.87], [3.73, 1.59, 13.87], [3.76, 4.63, 13.9], [0.0, 0.0, 14.79], [0.0, 6.18, 14.79], [0.0, 3.08, 14.79], [0.89, 4.63, 15.68], [0.92, 1.59, 15.71], [0.92, 7.67, 15.71], [3.25, 6.21, 16.2], [3.25, 3.04, 16.2], [3.21, 0.0, 16.23], [2.33, 4.63, 17.12], [2.33, 1.55, 17.12], [2.33, 7.7, 17.12], [1.44, 0.0, 18.0], [1.4, 3.04, 18.04], [1.4, 6.21, 18.04], [3.73, 7.67, 18.52], [3.73, 1.59, 18.52], [3.76, 4.63, 18.55], [0.0, 0.0, 19.44], [0.0, 6.18, 19.44], [0.0, 3.08, 19.44], [0.9, 4.62, 20.32], [0.93, 1.58, 20.35], [0.93, 7.66, 20.36], [3.26, 6.22, 20.88], [3.27, 3.04, 20.85], [3.24, 18.51, 20.88], [2.35, 4.65, 21.79], [2.33, 1.55, 21.74], [2.29, 7.7, 21.8], [1.42, 18.5, 22.64], [1.4, 3.06, 22.61], [1.34, 6.19, 22.71], [3.63, 7.71, 23.23], [3.65, 1.58, 23.19], [3.73, 4.58, 23.36], [0.02, 0.03, 24.12], [4.64, 6.28, 24.22], [0.1, 3.04, 24.04], [0.95, 4.52, 25.1], [0.73, 1.66, 25.12], [0.9, 7.71, 25.08], [2.92, 15.55, 6.69], [2.92, 12.21, 6.69], [3.15, 9.25, 6.82], [2.37, 13.88, 7.66], [2.41, 10.81, 7.8], [2.41, 16.95, 7.8], [1.31, 9.25, 8.52], [1.27, 12.27, 8.63], [1.27, 15.49, 8.63], [3.68, 16.95, 9.27], [3.68, 10.81, 9.27], [3.7, 13.88, 9.24], [0.02, 9.25, 10.15], [4.64, 15.43, 10.12], [4.64, 12.34, 10.12], [0.89, 13.88, 11.0], [0.94, 10.84, 11.03], [0.94, 16.92, 11.03], [3.26, 15.46, 11.55], [3.26, 12.3, 11.55], [3.22, 9.25, 11.59], [2.33, 13.88, 12.47], [2.33, 10.8, 12.47], [2.33, 16.96, 12.47], [1.44, 9.25, 13.35], [1.4, 12.3, 13.39], [1.4, 15.47, 13.39], [3.73, 16.92, 13.87], [3.73, 10.84, 13.87], [3.76, 13.88, 13.9], [0.0, 9.25, 14.79], [0.0, 15.43, 14.79], [0.0, 12.33, 14.79], [0.89, 13.88, 15.68], [0.92, 10.84, 15.71], [0.92, 16.92, 15.71], [3.25, 15.47, 16.2], [3.25, 12.3, 16.2], [3.21, 9.25, 16.23], [2.33, 13.88, 17.12], [2.33, 10.8, 17.12], [2.33, 16.96, 17.12], [1.44, 9.25, 18.0], [1.4, 12.3, 18.04], [1.4, 15.47, 18.04], [3.73, 16.92, 18.52], [3.73, 10.84, 18.52], [3.76, 13.88, 18.55], [0.0, 9.25, 19.44], [0.0, 15.43, 19.44], [0.0, 12.33, 19.44], [0.89, 13.88, 20.33], [0.93, 10.86, 20.36], [0.94, 16.92, 20.35], [3.27, 15.47, 20.86], [3.26, 12.29, 20.89], [3.2, 9.26, 20.91], [2.31, 13.86, 21.78], [2.31, 10.81, 21.8], [2.35, 16.97, 21.74], [1.37, 9.26, 22.6], [1.33, 12.28, 22.74], [1.4, 15.48, 22.61], [3.65, 16.9, 23.25], [3.63, 10.82, 23.28], [3.68, 13.94, 23.29], [0.09, 9.23, 24.09], [0.1, 15.41, 24.02], [4.6, 12.32, 24.21], [0.95, 13.95, 24.98], [0.86, 10.77, 25.11], [0.68, 16.82, 25.18], [3.24, 8.33, 46.34], [0.91, 3.56, 47.05], [0.93, 4.74, 44.66], [3.25, 6.15, 44.6], [3.25, 7.88, 42.38], [0.92, 3.32, 42.37], [0.92, 4.79, 40.14], [3.25, 6.19, 40.14], [3.25, 7.88, 37.91], [0.92, 3.32, 37.9], [0.92, 4.79, 35.67], [3.25, 6.19, 35.67], [3.25, 7.88, 33.44], [0.92, 3.32, 33.43], [0.91, 4.8, 31.22], [3.24, 6.2, 31.17], [3.33, 7.9, 28.91], [0.93, 3.21, 29.11], [0.94, 4.82, 27.04], [3.26, 6.1, 26.78], [3.24, 2.16, 46.34], [0.91, 15.9, 47.05], [0.93, 17.08, 44.66], [3.25, -0.02, 44.6], [3.25, 1.71, 42.38], [0.92, 15.66, 42.37], [0.92, 17.12, 40.14], [3.25, 0.02, 40.14], [3.25, 1.71, 37.91], [0.92, 15.66, 37.9], [0.92, 17.12, 35.67], [3.25, 0.02, 35.67], [3.25, 1.71, 33.44], [0.92, 15.66, 33.43], [0.92, 17.15, 31.25], [3.24, 0.02, 31.23], [3.25, 1.65, 28.95], [0.88, 15.73, 29.02], [0.63, 17.46, 27.04], [2.94, 0.25, 26.62], [3.24, 14.49, 46.34], [0.91, 9.73, 47.05], [0.93, 10.91, 44.66], [3.25, 12.32, 44.6], [3.25, 14.05, 42.38], [0.92, 9.49, 42.37], [0.92, 10.96, 40.14], [3.25, 12.36, 40.14], [3.25, 14.05, 37.91], [0.92, 9.49, 37.9], [0.92, 10.96, 35.67], [3.25, 12.36, 35.67], [3.25, 14.05, 33.44], [0.92, 9.49, 33.43], [0.93, 10.97, 31.21], [3.24, 12.38, 31.15], [3.21, 14.21, 28.98], [1.0, 9.44, 29.01], [1.0, 11.09, 26.97], [3.32, 12.39, 26.84]], "largest_force_eV_per_A": 0.027}, "notes_on_the_results": {"warnings": ["r²SCAN inverts InGaSb₂'s bands, at least with spin–orbit coupling, so its shifts are those of its p and s levels at Γ, which were told apart once beforehand. Its edges are less sure for that.", "In r²SCAN's narrower gaps the two crystals' bands overlap, so charge that passes between them may make the offsets too small."]}, "run_times": ["structure search with the learned potential PET-MAD and D3 (204 atoms): 691 s on 16 vCPUs (AMD EPYC).", "r²SCAN+rVV10 potentials and edges of a bulk crystal in our DFT code, 2 runs (4 to 18 atoms): 4 to 7 s each on 16 vCPUs (AMD EPYC).", "HSE06 band edges of a bulk crystal in our DFT code, 2 runs (4 to 18 atoms): 6 to 8 s each on 16 vCPUs (AMD EPYC).", "r²SCAN+rVV10 relaxation of a slab in our DFT code, 5 runs (60 to 204 atoms): 65 to 2,280 s each on 16 vCPUs (AMD EPYC, Intel Xeon).", "r²SCAN+rVV10 single point of a slab in our DFT code, 5 runs (60 to 204 atoms): 108 to 658 s each on 16 vCPUs (AMD EPYC)."]}